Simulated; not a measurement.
{"formula": "Cu5Si2S7", "space_group": "C2", "property": "plasma frequency and Fermi velocity", "method": {"name": "r²SCAN", "program": "The DFT code and BoltzTraP2 26.3.1", "known_error": "In our tests on 28 metals, its plasma frequencies missed the measured ones by 13% in the median and were mostly too high, most of all in the magnets Fe and FeSn, at 1.7 and 2.6 times the measured."}, "notes": ["BoltzTraP2 interpolated the bands from 684 irreducible k-points. The sums over the Fermi surface are at 300 K, without spin–orbit coupling. The plasma frequency is Drude's, unscreened. All electrons are taken to have one mean free path λ, which isn't calculated. Correlations that make electrons heavier are left out."], "values": {"plasma_frequency_eV": 1.54, "rms_fermi_velocity_1e5_m_per_s": 1.72, "resistivity_times_mean_free_path_1e-16_ohm_m2": 39.1, "lowest_plasma_frequency_eV": 1.14, "highest_plasma_frequency_eV": 1.78, "resistivity_times_mean_free_path_along_best_axis_1e-16_ohm_m2": 28.3, "resistivity_times_mean_free_path_along_worst_axis_1e-16_ohm_m2": 67.3}, "structure": {"cell": {"a": 11.506, "b": 5.28, "c": 8.123, "beta": 98.62}, "sites": [["Cu", "2a", 0, 0, 0], ["Cu", "4c", 0.1418, 0.9829, 0.4337], ["Cu", "4c", 0.2106, 0.4922, 0.1409], ["Si", "4c", 0.0736, 0.506, 0.7175], ["S", "2b", 0, 0.2643, 0.5], ["S", "4c", 0.0652, 0.7351, 0.2176], ["S", "4c", 0.1408, 0.2534, 0.9141], ["S", "4c", 0.2133, 0.7262, 0.6483]], "relaxed_in": "r²SCAN", "starting_structure": "a guess, made by putting other elements into another crystal's structure, and relaxing or resizing it with learned potentials"}, "ground_state": {"method": "r²SCAN", "program": "dft", "energy_above_hull_meV_per_atom": 0, "magnetic_order": "none"}, "notes_on_the_results": {"notes": ["The plasma frequency is 1.78 eV along b, 1.63 at 8° from [101] and 1.14 at 12° from [10−1], with a root mean square of 1.54. On their own k-mesh, these sums have 0.54 states per eV and atom at the Fermi level.", "The resistivity times λ is 28.3 × 10⁻¹⁶ Ω m² along b, 37.8 at 3° from [101] and 67.3 at 17° from [10−1], with a harmonic mean of 39.1."]}, "run_times": {"this_property": ["r²SCAN single point with band energies, 5 runs (14 atoms, 200 k-points): from 17 s (bands at 94 k-points) to 51 s (bands at 684 k-points) on 16 vCPUs (AMD EPYC), summing to 3.3 min.", "BoltzTraP2, band interpolation and Boltzmann transport, 3 runs (14 atoms, 4 bands): from 3 s (94 irreducible k-points) to 5 s (684 irreducible k-points) on 4 vCPUs (AMD EPYC), summing to 11 s.", "Together these used 53 vCPU-minutes."]}}